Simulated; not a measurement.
{"material": "Fm-3m Ni(111) on P6₃/mmc SrCuAs(0001)", "family": "metals on semiconductors and insulators", "design": {"substrate": "SrCuAs", "film": "Ni", "fit": 1}, "method": "One abrupt interface between two stoichiometric slabs in vacuum, at 0 K, with the film strained to the substrate. Indices are on the axes of each space group's standard setting. Each crystal was relaxed beforehand in r²SCAN+rVV10 in VASP. The learned potential PET-MAD ranked its faces and endings, and with D3 chose the arrangement, and but for magnetic metals and some other magnets set the film's thinning and inner displacements and each slab's far face, which DFT holds as they are. r²SCAN+rVV10 in our DFT code (PAW, 480 eV, dipole correction) relaxed up to 6 Å on each side of the interface, and the same atoms of each slab alone, for up to three pairs of endings. The values are those of the pair with the highest work of separation less the cost of its two cuts, which is the potential's. Band edges are those of the unstrained bulk crystals in HSE06, plus any spin–orbit shift from r²SCAN in VASP, lined up by the atoms' potentials in each slab's middle, and followed to the interface along any field there.", "check_against_measurements": {"summary": "The barriers were compared with published measurements on 249 pairs, whatever face was measured and with a pair's two barriers related by its measured gap, and were 0.45 eV off for electrons and 0.53 for holes (root mean square), with the largest misses on wide gaps. Their differences between two substrates under one metal beat predicting none, though for electrons only narrowly without the gaps of over 5 eV, but those between two metals on one substrate didn't: they were 0.44 eV off against 0.38, though 70% of those measured at 0.2 eV or more had the right sign. The works were compared with those of 62 pairs, mostly from liquid drops on ceramics or glass and then raised by 28% (the median by which the solid metals' calculated surface energies exceed their liquids' measured surface tensions), and were 0.76 J/m² too high on average, most of all on nitrides, SiC and diamond, and their differences were worse than predicting none (1.04 against 0.54 J/m²). The dipole is unchecked. Where two metals' barriers were calculated to differ by 0.65 eV or more, the measured difference was typically a third of that, so a ranking of metals is the calculation's, and may not hold in real contacts. The 25 electron barriers that were calculated at 0.6 eV or less, with 1.5 eV or more for holes, were 0.5 eV too low on average. About a fifth of the library was added after this comparison: most of its magnets, ordered alloys and semimetals, every crystal of over 24 atoms, and those with Pr, Nd or a noble gas. Eleven electron barriers with those metals, seven of them Cr's, were then 0.77 eV off, or 0.43 without Cr on BN, which was 2.2 eV too low. Three more were stopped unfinished.", "properties": {"electron barrier": {"bar": "missed, with an error in a change of substrate of 0.63 eV, against a bar of 0.40 and 1.31 for predicting no change", "least_change_taken_as_resolved": "0.65 eV"}, "hole barrier": {"bar": "missed, with an error in a change of substrate of 0.80 eV, against a bar of 0.40 and 1.71 for predicting no change", "least_change_taken_as_resolved": "0.8 eV"}}, "failed": {"a barrier's change between two metals on one substrate": "an error of 0.44 eV, against a bar of 0.40 and 0.38 for predicting no change", "work of separation": "an error in a change of 1.04 J/m², against a bar of 0.45 and 0.54 for predicting no change"}}, "known_limit": "Against measurements of liquid metals on crystals with a gap, this method's works of separation did worse than predicting no change. They are those of ideal, clean faces, and can be many times the measured ones, above all on diamond, SiC and nitrides.", "warnings": ["Nothing tests whether the two crystals would react, or whether this interface could be grown. Other faces, endings or oxygen contents can give very different values."], "caution": "Some of these results are doubtful; see the notes after them.", "substrate": {"formula": "SrCuAs", "space_group": "P6_3/mmc", "lattice_lengths_A": [4.242, 4.242, 8.512], "face": "(0001)", "cells_in_the_ending": 2, "outer_planes_before_relaxing": "Sr, Cu₂As₂ at 2.1 Å", "hse06_gap_eV": 0.52, "r2scan_rvv10_gap_without_spin_orbit_coupling_eV": 0.11, "spin_orbit_coupling_included": true, "bare_ionisation_energy_eV": 1.96, "bare_electron_affinity_eV": 1.43}, "film": {"formula": "Ni", "space_group": "Fm-3m", "lattice_lengths_A": [3.469, 3.469, 3.469], "face": "(111)", "cells_in_the_ending": 1, "outer_planes_before_relaxing": "Ni, Ni at 2.0 Å", "note": "The lattice lengths are the unstrained crystal's, and the bare levels the strained film's.", "bare_work_function_eV": 4.96}, "fit": "6 cells of Ni(111) on 2 of SrCuAs(0001), with [1-21] along [2-1-10], in 31.2 Å² and 72 atoms; the film is strained by −0.2% and −0.2% in the plane and +0.2% along its normal", "values": {"electron_barrier_eV": 0.76, "hole_barrier_eV": -0.24, "work_of_separation_J_per_m2": 1.23, "shortest_distance_across_A": 2.92, "interface_dipole_eV": 2.76}, "standard_errors": {"electron_barrier_eV": 0.24, "hole_barrier_eV": 0.24, "interface_dipole_eV": 0.24}, "definitions": {"electron_barrier_eV": "The substrate's conduction edge less the Fermi level.", "hole_barrier_eV": "The Fermi level less the substrate's valence edge.", "work_of_separation_J_per_m2": "The energy to part the interface into two relaxed slabs, with the film still strained.", "shortest_distance_across_A": "The shortest distance between an atom of the substrate and one of the film.", "interface_dipole_eV": "How far joining raises the film's levels against the substrate's, from where a common vacuum level puts them.", "standard_errors": "Rough allowances for tied endings, a field in a slab, charge in r²SCAN's bands or a semimetal's gap on the k-mesh. They aren't statistical, and leave out the method's own error."}, "search": ["the learned potential PET-MAD, with D3's dispersion, relaxed 32 placings, and has a work of separation of 1.35 J/m² for this one", "SrCuAs(0001) is made neutral by a partly filled outer plane, and ends, before relaxing and in 2 cells of its face, in Sr, Cu₂As₂ at 2.1 Å", "in the search, ferromagnetic Ni kept its bulk's structure throughout"], "other_endings": [], "bonding": "shortest distance across 2.92 Å (Ni–Sr, the film's atom first); contacts within 1.17 times their covalent radii and 0.7 Å of both atoms' shortest: Ni–Sr 12.8 per nm² at 2.92–3.49 Å", "structure": {"cell_A": [[-2.121, 3.674, 0.0], [-6.363, -3.674, 0.0], [0.0, 0.0, 51.2]], "symbols": "Sr Cu As Cu As Sr Sr Cu As Cu As Sr Sr Cu As Cu As Sr Sr Cu As Cu As Sr Sr Cu As Cu As Sr Sr Cu As Cu As Sr Ni Ni Ni Ni Ni Ni Ni Ni Ni Ni Ni Ni Ni Ni Ni Ni Ni Ni Ni Ni Ni Ni Ni Ni Ni Ni Ni Ni Ni Ni Ni Ni Ni Ni Ni Ni", "substrate_atoms": 36, "positions_from_the_learned_potential_A": [[-6.3, -3.64, 6.77], [-4.3, 2.42, 8.46], [-2.15, 1.21, 8.44], [-6.31, -1.19, 8.6], [-4.24, -2.44, 8.58], [-0.01, -0.01, 10.66], [-4.23, 0.01, 10.63], [-2.12, 1.22, 12.76], [-4.24, 2.45, 12.76], [-4.24, -2.45, 12.76], [-6.36, -1.22, 12.76], [0.0, 0.0, 14.89], [-4.24, -0.0, 14.89], [-4.24, 2.45, 17.01], [-2.12, 1.22, 17.01], [-6.36, -1.22, 17.01], [-4.24, -2.45, 17.01], [0.0, 0.0, 19.14], [-4.24, -0.0, 19.14], [-2.12, 1.22, 21.27], [-4.24, 2.45, 21.27], [-4.24, -2.45, 21.27], [-6.36, -1.22, 21.27], [0.0, 0.0, 23.4], [-4.24, -0.0, 23.4], [-4.24, 2.45, 25.53], [-2.12, 1.22, 25.53], [-6.36, -1.22, 25.53], [-4.24, -2.45, 25.53], [-0.02, -0.0, 27.71], [-4.24, 0.01, 27.68], [-2.08, 1.25, 29.84], [-2.13, -1.22, 29.76], [-4.29, -2.47, 29.73], [-6.37, -1.22, 29.73], [-4.27, -0.0, 31.78], [-4.62, 0.81, 44.43], [-3.91, 2.04, 42.43], [-3.21, 0.81, 40.42], [-4.62, 0.81, 38.41], [-3.91, 2.04, 36.41], [-3.21, 0.81, 34.4], [-6.74, -0.41, 44.43], [-6.04, 0.81, 42.43], [-5.33, -0.41, 40.42], [-6.74, -0.41, 38.41], [-6.04, 0.81, 36.41], [-5.33, -0.41, 34.4], [-4.62, -1.64, 44.43], [-3.91, -0.41, 42.43], [-3.21, -1.64, 40.42], [-4.62, -1.64, 38.41], [-3.91, -0.41, 36.41], [-3.21, -1.64, 34.4], [-2.5, 2.04, 44.43], [-8.16, -0.41, 42.43], [-7.45, -1.64, 40.42], [-2.5, 2.04, 38.41], [-8.16, -0.41, 36.41], [-7.45, -1.64, 34.4], [-6.74, -2.86, 44.43], [-6.04, -1.64, 42.43], [-5.33, -2.86, 40.42], [-6.74, -2.86, 38.41], [-6.04, -1.64, 36.41], [-5.33, -2.86, 34.4], [-2.5, -0.41, 44.43], [-1.79, 0.81, 42.43], [-1.09, -0.41, 40.42], [-2.5, -0.41, 38.41], [-1.79, 0.81, 36.41], [-1.09, -0.41, 34.4]], "relaxed_positions_A": [[-6.3, -3.64, 6.77], [-4.3, 2.42, 8.46], [-2.15, 1.21, 8.44], [-6.31, -1.19, 8.6], [-4.24, -2.44, 8.58], [-0.01, -0.01, 10.66], [-4.23, 0.01, 10.63], [-2.12, 1.22, 12.76], [-4.24, 2.45, 12.76], [-4.24, -2.45, 12.76], [-6.36, -1.22, 12.76], [0.0, 0.0, 14.89], [-4.24, 0.0, 14.89], [-4.24, 2.45, 17.01], [-2.12, 1.22, 17.01], [-6.36, -1.22, 17.01], [-4.24, -2.45, 17.01], [0.0, 0.0, 19.14], [-4.24, 0.0, 19.14], [-2.12, 1.22, 21.27], [-4.24, 2.45, 21.27], [-4.24, -2.45, 21.27], [-6.36, -1.22, 21.27], [0.0, 0.0, 23.4], [-4.24, 0.0, 23.4], [-4.24, 2.45, 25.53], [-2.12, 1.22, 25.53], [-6.36, -1.22, 25.53], [-4.24, -2.45, 25.53], [-0.01, -0.0, 27.67], [-4.23, 0.01, 27.64], [-2.07, 1.26, 29.89], [-2.12, -1.22, 29.78], [-4.27, -2.46, 29.75], [-6.37, -1.22, 29.72], [-4.29, -0.02, 31.8], [-4.63, 0.82, 44.42], [-3.92, 2.05, 42.42], [-3.21, 0.82, 40.41], [-4.62, 0.82, 38.41], [-3.92, 2.03, 36.42], [-3.2, 0.82, 34.48], [-6.75, -0.4, 44.42], [-6.04, 0.82, 42.42], [-5.34, -0.4, 40.41], [-6.75, -0.41, 38.41], [-6.03, 0.81, 36.42], [-5.34, -0.41, 34.49], [-4.63, -1.62, 44.42], [-3.92, -0.4, 42.42], [-3.21, -1.62, 40.41], [-4.63, -1.63, 38.41], [-3.91, -0.42, 36.43], [-3.21, -1.64, 34.43], [-2.51, 2.05, 44.42], [-8.16, -0.4, 42.42], [-7.46, -1.62, 40.41], [-2.5, 2.04, 38.4], [-8.15, -0.42, 36.38], [-7.45, -1.64, 34.4], [-6.75, -2.85, 44.42], [-6.04, -1.62, 42.42], [-5.34, -2.85, 40.41], [-6.74, -2.86, 38.4], [-6.03, -1.65, 36.41], [-5.32, -2.86, 34.4], [-2.51, -0.4, 44.42], [-1.8, 0.82, 42.42], [-1.09, -0.4, 40.41], [-2.5, -0.4, 38.41], [-1.78, 0.8, 36.4], [-1.1, -0.42, 34.4]], "largest_force_eV_per_A": 0.031}, "notes_on_the_results": {"warnings": ["Alone, the slab of SrCuAs has states deep in its gap, as a face that isn't fully reconstructed does. Its bare levels, the dipole and the work may therefore be far from a real surface's.", "The Fermi level has reached r²SCAN's own valence band, whose carriers hold it back, so the barriers are less sure. The edges are read just behind the relaxed atoms.", "A negative barrier's size isn't reliable, since the edges were corrected after the charge had settled, and the k-mesh misses the band's extremum. It means that there is little or no barrier, and that the other is about the gap."]}, "run_times": ["structure search with the learned potential PET-MAD and D3 (72 atoms): 79 s on 16 vCPUs (AMD EPYC).", "r²SCAN+rVV10 potentials and edges of a bulk crystal in our DFT code (6 atoms): 8 s on 16 vCPUs (AMD EPYC).", "HSE06 band edges of a bulk crystal in our DFT code (6 atoms): 10 s on 16 vCPUs (AMD EPYC).", "r²SCAN+rVV10 relaxation of a slab in our DFT code, 2 runs (36 to 72 atoms): 26 to 801 s each on 16 vCPUs (AMD EPYC).", "r²SCAN+rVV10 single point of a slab in our DFT code (72 atoms): 3,581 s on 60 vCPUs (Intel Xeon).", "r²SCAN+rVV10 relaxation of a slab in our DFT code (36 atoms): 95 s on 16 vCPUs (AMD EPYC).", "r²SCAN+rVV10 single point of a slab in our DFT code (36 atoms): 189 s on 16 vCPUs (AMD EPYC).", "r²SCAN+rVV10 single point of a slab in our DFT code (36 atoms): 28 s on 16 vCPUs (AMD EPYC)."]}